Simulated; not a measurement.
{"formula": "YCmS3", "space_group": "Cmcm", "property": "magnetic ground state among collinear orders", "method": {"name": "r²SCAN", "program": "dft", "known_error": "On compounds of Ce, Yb and the actinides in our tests, it told rightly whether a magnet has a net moment or is an antiferromagnet in 29 of 41, and gave moments to 30 of 43 that have no magnetic order."}, "notes": ["The moments are spins alone, and a site's is that within a sphere whose radius is about 0.4 of its atom's shortest bond.", "The values with spin–orbit coupling rest on a further run, with no atom moved and the spins started along c. All the others leave it out.", "Nearly all the compounds of Cm from which the hull is built are copies of like elements' compounds, so a missing competing phase is likelier than usual.", "The gap in r²SCAN is typically 20 to 30% too narrow, by our tests."], "caution": "Some of these results are doubtful; see the notes after them.", "structure": {"cell": {"a": 3.868, "b": 12.691, "c": 9.564}, "sites": [["Y", "4a", 0, 0, 0], ["Cm", "4c", 0, 0.2512, 0.25], ["S", "4c", 0, 0.9059, 0.25], ["S", "8f", 0, 0.3559, 0.5679]], "relaxed_in": "r²SCAN", "starting_structure": "a guess, made by putting other elements into another crystal's structure, with its cell estimated from like compounds, by learned potentials and a fit to DFT's volumes"}, "values": {"magnetic_order": "antiferromagnetic", "kind_of_order_is_decided_in_this_method": true, "net_moment_μB_per_formula_unit": 0.0, "site_moments_μB": {"Cm": [6.69, -6.69]}, "with_spin_orbit": {"sizes_of_spin_moments_μB": {"Cm": 6.52}}, "without_it_on_the_same_k_points": {"sizes_of_spin_moments_μB": {"Cm": 6.69}}, "list_of_orders": [{"order": "the ground state's order (spins opposed in all of the Cm–Cm pairs at 3.87 Å, half at 5.16 Å and half at 6.63 Å)", "energy_meV_per_magnetic_atom": -1.8}, {"order": "spins opposed in none of the Cm–Cm pairs at 3.87 Å, none at 5.16 Å and all at 6.63 Å", "energy_meV_per_magnetic_atom": -0.6}, {"order": "parallel spins", "energy_meV_per_magnetic_atom": 0}, {"order": "spins opposed in none of the Cm–Cm pairs at 3.87 Å, half at 5.16 Å and all at 6.63 Å", "energy_meV_per_magnetic_atom": 0.0}]}, "ground_state": {"method": "r²SCAN", "program": "dft", "energy_above_hull_meV_per_atom": 13}, "notes_on_the_results": {"notes": ["By their coarse meshes of k-points, the list's energies can be several meV off.", "Spins are opposed in all of the Cm–Cm pairs at 3.87 Å and in half at 5.16 Å. The spins form (110) layers 1.9 Å apart, two up and two down.", "This is the lowest state found from seven collinear starts. The list's distances and energies, per Cm, are from rougher runs with fewer k-points, on the structure relaxed from parallel spins. With the full k-points, and relaxed only where that promised a gain, this state lies 1.6 meV per Cm below parallel spins. Relaxing this order promised next to no gain, so its structure is the one to which the parallel start relaxed. The list leaves out further states, from 0.0 up."]}}